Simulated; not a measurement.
{"formula": "Mg2MoO4(SeO3)", "space_group": "P2_1", "property": "phonon spectrum", "method": {"name": "harmonic phonons by finite displacements in r²SCAN", "program": "The DFT code for the forces and phonopy 4.13 for the dynamical matrices, with our own scripts for the force constants, their interpolation and the sums", "known_error": "In our tests of r²SCAN on insulators without moments, the highest optical frequency at Γ, without any longitudinal shift, was typically 1.3% from the measured one (91 crystals) and the entropy at 298 K 1.2% (62), with nine in ten within about 6 and 4%, but one soft polar mode was 30% too low. Those tests had phonopy's usual interpolation, and not this one, which hasn't been tested against measurement. It's least sure for the softest sound waves, which it can make too stiff or too soft, and so for the displacements, above all in layers, chains or molecules."}, "notes": ["The force constants are from frozen waves at 8 distinct wavevectors, on a superlattice that is at least 10 Å across.", "The LO–TO splitting is from Born charges and ε∞ found by perturbation theory with r²SCAN.", "The optical frequencies at Γ are without the shift of the longitudinal modes.", "The sums over the modes are given whether or not the crystal survives to each temperature, and leave out anharmonicity and thermal expansion.", "An instability between the calculated wavevectors could be missed, as could a weak one to a uniform strain.", "The Debye temperature is that of a Debye spectrum with the same mean frequency, and can lie far from the usual one, which rests on the sound waves.", "Wavevectors q are in the reciprocal axes of the conventional cell.", "The remaining notes are on the crystal's structure and ground state.", "In a wide-gap oxide of Ti, V, Nb, Ta, Mo or W, the gap in r²SCAN is typically 0 to 15% below the measured edge of absorption, by our tests."], "values": {"has_imaginary_modes": false, "highest_frequency_cm-1": 984, "optical_frequencies_at_gamma_cm-1": [73, 77, 87, 90, 104, 119, 124, 130, 132, 137, 155, 171, 177, 178, 188, 192, 201, 214, 222, 231, 248, 266, 267, 291, 293, 304, 305, 306, 324, 326, 336, 336, 344, 349, 359, 363, 364, 374, 378, 380, 397, 431, 433, 434, 457, 498, 503, 549, 564, 709, 720, 725, 754, 782, 796, 826, 844, 850, 897, 903, 932, 962, 963], "highest_longitudinal_frequency_at_gamma_cm-1": 984, "frequencies_at_zone_boundary_cm-1": {"q = (0, 1/2, 1/2)": [49, 49, 66, 66, 87, 87, 99, 99, 117, 117, 122, 122, 144, 144, 165, 165, 191, 191, 206, 206, 216, 216, 248, 248, 267, 267, 288, 288, 306, 306, 319, 319, 327, 327, 339, 339, 356, 356, 371, 371, 376, 376, 395, 395, 434, 434, 454, 454, 502, 502, 567, 567, 716, 716, 731, 731, 805, 805, 837, 837, 894, 894, 924, 924, 974, 974], "q = (0, 1/2, 0)": [50, 50, 58, 58, 72, 72, 95, 95, 113, 113, 134, 134, 153, 153, 175, 175, 184, 184, 197, 197, 211, 211, 256, 256, 262, 262, 292, 292, 301, 301, 316, 316, 330, 330, 344, 344, 354, 354, 369, 369, 375, 375, 395, 395, 433, 433, 460, 460, 502, 502, 557, 557, 715, 715, 747, 747, 789, 789, 841, 841, 898, 898, 931, 931, 963, 963], "q = (1/2, 0, 1/2)": [57, 67, 70, 73, 78, 107, 107, 116, 123, 126, 138, 143, 144, 156, 158, 162, 178, 183, 192, 212, 214, 227, 237, 244, 269, 274, 280, 295, 297, 301, 307, 317, 321, 329, 332, 344, 359, 362, 367, 372, 385, 386, 396, 418, 421, 424, 440, 463, 506, 516, 548, 550, 714, 730, 738, 747, 790, 804, 826, 860, 865, 889, 908, 938, 964, 974], "q = (1/2, 0, 0)": [57, 63, 68, 84, 88, 101, 108, 109, 120, 120, 127, 128, 144, 160, 162, 165, 179, 181, 191, 191, 213, 224, 246, 255, 262, 272, 282, 289, 292, 299, 308, 309, 328, 330, 338, 345, 350, 356, 360, 368, 380, 391, 407, 418, 418, 422, 433, 449, 509, 516, 549, 558, 720, 729, 748, 765, 783, 815, 835, 847, 865, 892, 909, 936, 959, 971], "q = (0, 0, 1/2)": [58, 61, 67, 69, 81, 99, 99, 110, 112, 113, 120, 122, 144, 146, 153, 164, 171, 193, 196, 206, 211, 219, 240, 248, 260, 277, 301, 302, 306, 313, 314, 322, 331, 334, 339, 341, 349, 355, 365, 372, 373, 379, 383, 412, 428, 443, 451, 455, 496, 503, 550, 594, 711, 716, 724, 748, 805, 820, 825, 842, 844, 914, 918, 927, 969, 984], "q = (1/2, 1/2, 1/2)": [60, 60, 83, 83, 98, 98, 113, 113, 122, 122, 139, 139, 150, 150, 169, 169, 177, 177, 204, 204, 210, 210, 228, 228, 263, 263, 297, 297, 306, 306, 313, 313, 327, 327, 348, 348, 357, 357, 365, 365, 379, 379, 410, 410, 423, 423, 454, 454, 512, 512, 547, 547, 721, 721, 743, 743, 795, 795, 842, 842, 874, 874, 927, 927, 970, 970], "q = (1/2, 1/2, 0)": [62, 62, 81, 81, 98, 98, 108, 108, 119, 119, 127, 127, 155, 155, 164, 164, 181, 181, 192, 192, 219, 219, 239, 239, 273, 273, 287, 287, 298, 298, 312, 312, 321, 321, 330, 330, 354, 354, 371, 371, 393, 393, 406, 406, 424, 424, 440, 440, 513, 513, 553, 553, 723, 723, 759, 759, 799, 799, 839, 839, 869, 869, 930, 930, 966, 966]}, "dispersion_cm-1": {"(ζ, 0, 0)": {"ζ = 0": [0, 0, 0, 73, 77, 87, 91, 104, 119, 124, 130, 132, 138, 158, 171, 177, 178, 188, 198, 201, 218, 222, 231, 250, 267, 272, 291, 296, 304, 305, 311, 324, 328, 336, 337, 344, 350, 360, 364, 367, 374, 380, 381, 397, 431, 433, 435, 466, 502, 503, 549, 578, 709, 725, 745, 768, 796, 824, 826, 844, 851, 903, 928, 934, 963, 965], "ζ = 1/4*": [39, 47, 67, 78, 79, 93, 103, 106, 119, 120, 125, 132, 144, 158, 160, 172, 179, 187, 194, 199, 215, 225, 231, 257, 264, 273, 286, 291, 294, 307, 311, 319, 323, 332, 336, 341, 346, 356, 361, 367, 379, 391, 399, 404, 426, 430, 438, 454, 504, 509, 548, 570, 714, 728, 748, 764, 787, 820, 833, 848, 853, 897, 921, 934, 961, 968], "ζ = 1/2": [57, 63, 68, 84, 88, 101, 108, 109, 120, 120, 127, 128, 144, 160, 162, 165, 179, 181, 191, 191, 213, 224, 246, 255, 262, 272, 282, 289, 292, 299, 308, 309, 328, 330, 338, 345, 350, 356, 360, 368, 380, 391, 407, 418, 418, 422, 433, 449, 509, 516, 549, 558, 720, 729, 748, 765, 783, 815, 835, 847, 865, 892, 909, 936, 959, 971]}, "(0, ζ, 0)": {"ζ = 0": [0, 0, 0, 73, 77, 88, 90, 104, 120, 125, 130, 136, 137, 155, 172, 177, 178, 188, 192, 204, 214, 223, 233, 248, 266, 268, 293, 293, 305, 306, 314, 325, 326, 336, 341, 349, 349, 359, 363, 364, 377, 378, 397, 397, 433, 434, 457, 461, 498, 503, 550, 564, 710, 720, 740, 754, 782, 797, 826, 850, 897, 899, 929, 932, 962, 964], "ζ = 1/4*": [25, 33, 38, 73, 75, 79, 91, 103, 111, 126, 128, 138, 144, 152, 173, 179, 181, 187, 193, 200, 211, 220, 240, 250, 268, 270, 288, 292, 303, 306, 311, 323, 326, 335, 342, 346, 354, 358, 362, 367, 376, 378, 396, 396, 432, 434, 458, 462, 499, 503, 552, 562, 711, 718, 742, 752, 784, 794, 831, 848, 897, 899, 929, 932, 963, 963], "ζ = 1/2": [50, 50, 58, 58, 72, 72, 95, 95, 113, 113, 134, 134, 153, 153, 175, 175, 184, 184, 197, 197, 211, 211, 256, 256, 262, 262, 292, 292, 301, 301, 316, 316, 330, 330, 344, 344, 354, 354, 369, 369, 375, 375, 395, 395, 433, 433, 460, 460, 502, 502, 557, 557, 715, 715, 747, 747, 789, 789, 841, 841, 898, 898, 931, 931, 963, 963]}, "(0, 0, ζ)": {"ζ = 0": [0, 0, 0, 73, 77, 87, 91, 104, 119, 124, 131, 132, 137, 155, 171, 177, 178, 189, 199, 201, 218, 222, 231, 250, 267, 267, 291, 299, 304, 305, 308, 324, 329, 336, 337, 344, 350, 359, 364, 370, 374, 379, 380, 429, 431, 433, 449, 458, 498, 503, 549, 594, 709, 720, 725, 760, 796, 815, 826, 844, 851, 903, 922, 933, 963, 984], "ζ = 1/4*": [35, 38, 62, 71, 82, 84, 96, 106, 115, 118, 120, 135, 141, 151, 159, 163, 186, 188, 199, 208, 213, 218, 235, 250, 260, 279, 292, 302, 304, 308, 313, 323, 326, 336, 339, 341, 351, 360, 364, 370, 373, 379, 383, 417, 430, 441, 451, 456, 497, 503, 550, 594, 709, 719, 725, 753, 801, 817, 826, 844, 847, 908, 921, 930, 966, 984], "ζ = 1/2": [58, 61, 67, 69, 81, 99, 99, 110, 112, 113, 120, 122, 144, 146, 153, 164, 171, 193, 196, 206, 211, 219, 240, 248, 260, 277, 301, 302, 306, 313, 314, 322, 331, 334, 339, 341, 349, 355, 365, 372, 373, 379, 383, 412, 428, 443, 451, 455, 496, 503, 550, 594, 711, 716, 724, 748, 805, 820, 825, 842, 844, 914, 918, 927, 969, 984]}}, "density_of_states": {"bin_width_cm-1": 50, "percent_of_modes": [1, 8, 10, 9, 7, 7, 12, 10, 6, 2, 4, 2, 0, 0, 5, 3, 4, 3, 3, 3]}, "mean_frequency_cm-1": 391, "mean_frequency_by_element_cm-1": {"Mg": 309, "Mo": 296, "Se": 257, "O": 447}, "debye_temperature_of_the_mean_frequency_K": 750, "widest_gap_cm-1": 110, "branch_groups": [{"branches": 48, "range_cm-1": [0, 473], "kinetic_energy_percent": {"O": 56, "Mg": 24, "Se": 10, "Mo": 10}}, {"branches": 2, "range_cm-1": [496, 517], "kinetic_energy_percent": {"O": 85, "Mg": 11}}, {"branches": 2, "range_cm-1": [546, 599], "kinetic_energy_percent": {"O": 76, "Se": 13, "Mg": 11}}, {"branches": 4, "range_cm-1": [709, 772], "kinetic_energy_percent": {"O": 83, "Se": 14}}, {"branches": 8, "range_cm-1": [782, 951], "kinetic_energy_percent": {"O": 85, "Mo": 12}}, {"branches": 2, "range_cm-1": [959, 984], "kinetic_energy_percent": {"O": 95}}], "zero_point_energy_meV_per_atom": 72.7, "vibrational_free_energy_meV_per_atom": {"50 K": 72, "100 K": 71, "200 K": 61, "298 K": 44, "600 K": -42, "1000 K": -211}, "vibrational_entropy_J_per_K_mol_atoms": {"50 K": 1.6, "100 K": 5.4, "200 K": 13.2, "298 K": 19.8, "600 K": 34.3, "1000 K": 46.3}, "isochoric_heat_capacity_J_per_K_mol_atoms": {"50 K": 3.2, "100 K": 8.0, "200 K": 14.7, "298 K": 18.3, "600 K": 22.6, "1000 K": 24.0}, "isochoric_specific_heat_at_298_K_J_per_g_K": 0.6, "mean_on_site_force_constant_N_per_m": {"Mg": 155, "Mo": 989, "Se": 556, "O": 262}, "rms_displacement_along_one_axis_at_298_K_Å": {"Mg": 0.093, "Mo": 0.088, "Se": 0.088, "O": 0.115}, "rms_displacement_along_one_axis_at_0_K_Å": {"Mg": 0.053, "Mo": 0.037, "Se": 0.039, "O": 0.064}, "rms_displacement_by_axis_at_298_K_Å": {"Mg": {"a": 0.087, "b": 0.101, "c": 0.09}, "Mo": {"a": 0.084, "b": 0.104, "c": 0.075}, "Se": {"a": 0.089, "b": 0.091, "c": 0.083}, "O": {"a": 0.112, "b": 0.125, "c": 0.107}}}, "structure": {"cell": {"a": 5.259, "b": 8.415, "c": 6.943, "beta": 97.98}, "sites": [["Mg", "2a", 0.0386, 0, 0.2677], ["Mg", "2a", 0.4356, 0.8242, 0.0109], ["Mo", "2a", 0.4168, 0.3283, 0.4861], ["Se", "2a", 0.0391, 0.1293, 0.8781], ["O", "2a", 0.1604, 0.6592, 0.949], ["O", "2a", 0.1888, 0.3107, 0.8736], ["O", "2a", 0.1999, 0.4781, 0.5301], ["O", "2a", 0.254, 0.1461, 0.4573], ["O", "2a", 0.2651, 0.0346, 0.0375], ["O", "2a", 0.3276, 0.8202, 0.3106], ["O", "2a", 0.4693, 0.8696, 0.7339]], "relaxed_in": "r²SCAN", "starting_structure": "a guess, made by putting other elements into another crystal's structure, and relaxing or resizing it with learned potentials"}, "ground_state": {"method": "r²SCAN", "program": "dft", "energy_above_hull_meV_per_atom": 5, "magnetic_order": "none"}, "notes_on_the_results": {"notes": ["For the interpolation, each force constant, apart from the dipoles' part, which is summed by Ewald's method, is shared among its pair's periodic images, with weights that fall as the seventh power of their distance, and the shares are then adjusted to meet Born and Huang's conditions of rotational invariance and zero stress. That leaves the modes at the superlattice's own wavevectors as they were calculated.", "The zone's boundary is listed only where a wave doubles the cell. The softest mode there has 36% of its kinetic energy on O, 35% on Mo, 17% on Se and 12% on Mg. O moves furthest.", "The dispersion's lines are in the reciprocal axes of the conventional cell, and run from Γ up to the wave that doubles the primitive cell. A point with * is interpolated, which is least sure for the lowest branches, and can make a real mode imaginary, or an imaginary one real. At ζ = 0 the longitudinal modes have their shift for that direction."]}, "run_times": {"this_property": ["r²SCAN single point (22 atoms, 48 k-points): 39 s on 4 vCPUs (Intel Xeon).", "r²SCAN single point, 302 runs: from 6 s (22 atoms, 48 k-points) to 31 s (44 atoms, 24 k-points) on 16 vCPUs, summing to 86 min.", "r²SCAN DFPT permittivity and Born charges with their ground state (22 atoms, 36 k-points, further k-points of its own for the field's response): 36 s on 16 vCPUs (AMD EPYC).", "phonopy, phonon spectrum and thermal properties from given force constants (22 atoms): 6 s on 4 vCPUs (AMD EPYC).", "phonopy, phonon spectrum and thermal properties from given force constants (22 atoms): 48 s on 1 vCPU (Intel Xeon).", "phonopy, phonon density of states from given force constants (22 atoms): 14 s on 1 vCPU (Intel Xeon).", "phonopy, phonon dispersion from given force constants (22 atoms): 1 s on 1 vCPU (Intel Xeon).", "Together these used 23 vCPU-hours."]}}